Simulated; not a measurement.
{"material": "P6₃/m PrBr₃(10-10) on P6₃/mmc WSe₂(0001)", "family": "junctions of semiconductors and insulators", "design": {"substrate": "WSe2", "film": "PrBr3", "fit": 1}, "method": "One abrupt interface between two stoichiometric slabs in vacuum, at 0 K, with the film strained to the substrate. Indices are on the axes of each space group's standard setting. Each crystal was relaxed beforehand in r²SCAN+rVV10 in VASP. The learned potential PET-MAD ranked its faces and endings, and with D3 chose the arrangement, and but for magnetic metals and some other magnets set the film's thinning and inner displacements and each slab's far face, which DFT holds as they are. r²SCAN+rVV10 in our DFT code (PAW, 480 eV, dipole correction) relaxed up to 6 Å on each side of the interface, and the same atoms of each slab alone, for up to three pairs of endings. The values are those of the pair with the highest work of separation less the cost of its two cuts, which is the potential's less what the bare slabs gain in DFT. Band edges are those of the unstrained bulk crystals in HSE06, plus any spin–orbit shift from r²SCAN in VASP, lined up by the atoms' potentials in each slab's middle, and followed to the interface along any field there.", "check_against_measurements": {"summary": "The valence offsets were compared with published measurements on 103 pairs, whatever face was measured, and the conduction offsets on 40, many of them derived from measured gaps. They were 0.91 and 0.93 eV off (root mean square). Half of the valence offsets were within 0.38 eV, but 19 missed by over 1 eV, and the worst by 3.9 eV. Sorted afterwards, those with a face that is said to be made neutral by a partly filled plane, or with a warning of a field, did no better than predicting no change, and those with a gap of over 6 eV were about 1.2 eV off. The work and the dipole are unchecked. About a fifth of the library was added after this comparison: most of its magnets, ordered alloys and semimetals, every crystal of over 24 atoms, and those with Pr, Nd or a noble gas.", "properties": {"valence offset": {"bar": "missed, with a mean error in a change of 0.92 eV, against a bar of 0.35 and 1.76 for predicting no change", "least_change_taken_as_resolved": "0.95 eV"}, "conduction offset": {"bar": "missed, with a mean error in a change of 0.70 eV, against a bar of 0.35 and 1.42 for predicting no change", "least_change_taken_as_resolved": "0.95 eV"}}}, "warnings": ["The 4f electrons of Pr are held in the core, as for a trivalent atom, by pslibrary's PAW files with an added f projector that was set by agreement with VASP.", "In real PrBr₃, 4f levels can lie inside this gap, which may then be narrower by over 1 eV, with a higher valence edge, and neither code has them.", "Nothing tests how far the two crystals would react in time, or whether this interface could be grown. Other faces, endings or oxygen contents can give very different values."], "substrate": {"formula": "WSe2", "space_group": "P6_3/mmc", "lattice_lengths_A": [3.299, 3.299, 13.083], "face": "(0001)", "cells_in_the_ending": 1, "outer_planes_before_relaxing": "Se, W at 1.7 Å", "on_the_relaxed_bare_face": "each element's outermost atom lies at a depth of 0.0 Å for Se and 1.7 Å for W", "hse06_gap_eV": 1.42, "r2scan_rvv10_gap_without_spin_orbit_coupling_eV": 1.12, "spin_orbit_coupling_included": true, "bare_ionisation_energy_eV": 5.12, "bare_electron_affinity_eV": 3.7}, "film": {"formula": "PrBr3", "space_group": "P6_3/m", "lattice_lengths_A": [7.934, 7.934, 4.442], "face": "(10-10)", "cells_in_the_ending": 1, "outer_planes_before_relaxing": "Br, PrBr at 1.6 Å, Br at 2.0 Å", "on_the_relaxed_bare_face": "each element's outermost atom lies at a depth of 0.0 Å for Br and 1.8 Å for Pr", "note": "The lattice lengths are the unstrained crystal's, and the bare levels the strained film's.", "hse06_gap_eV": 4.31, "r2scan_rvv10_gap_without_spin_orbit_coupling_eV": 3.87, "spin_orbit_coupling_included": true, "bare_ionisation_energy_eV": 7.67, "bare_electron_affinity_eV": 3.36}, "fit": "2 cells of PrBr₃(10-10) on 7 of WSe₂(0001), with [0001] along [5-4-10], in 66.0 Å² and 132 atoms; the film is strained by −1.7% and −4.7% in the plane and +3.3% along its normal", "values": {"valence_offset_eV": -2.6, "conduction_offset_eV": 0.3, "work_of_separation_J_per_m2": 0.18, "shortest_distance_across_A": 3.5, "interface_dipole_eV": -0.05, "alignment": "straddling (type I), with the lower conduction edge in WSe₂ and the higher valence edge in WSe₂"}, "standard_errors": {}, "definitions": {"valence_offset_eV": "The film's valence edge less the substrate's.", "conduction_offset_eV": "The film's conduction edge less the substrate's.", "work_of_separation_J_per_m2": "The energy to part the interface into two relaxed slabs, with the film still strained.", "shortest_distance_across_A": "The shortest distance between an atom of the substrate and one of the film.", "interface_dipole_eV": "How far joining raises the film's levels against the substrate's, from where a common vacuum level puts them."}, "search": ["the learned potential PET-MAD, with D3's dispersion, relaxed 32 placings, and has a work of separation of 0.24 J/m² for this one", "WSe₂ ends, before relaxing and in one cell of its face, in Se, W at 1.7 Å", "PrBr₃ ends, before relaxing and in one cell of its face, in Br, PrBr at 1.6 Å, Br at 2.0 Å", "the potential has no spin, and was given La in place of Pr"], "other_endings": [], "bonding": "shortest distance across 3.50 Å (Br–Se, the film's atom first); contacts within 1.17 times their covalent radii and 0.7 Å of both atoms' shortest: none", "structure": {"cell_A": [[-1.65, 8.572, 0.0], [-6.599, -5.715, 0.0], [0.0, 0.0, 60.48]], "symbols": "Se W Se Se W Se Se W Se Se W Se Se W Se Se W Se Se W Se Se W Se Se W Se Se W Se Se W Se Se W Se Se W Se Se W Se Se W Se Se W Se Se W Se Se W Se Se W Se Se W Se Se W Se Se W Se Se W Se Se W Se Se W Se Se W Se Se W Se Se W Se Br Br Pr Br Br Pr Br Br Br Br Pr Br Br Pr Br Br Br Br Pr Br Br Pr Br Br Br Br Pr Br Br Pr Br Br Br Br Pr Br Br Pr Br Br Br Br Pr Br Br Pr Br Br", "substrate_atoms": 84, "positions_from_the_learned_potential_A": [[-3.29, -1.91, 6.97], [-4.95, -0.96, 8.63], [-3.3, -1.91, 10.29], [-4.95, -0.95, 13.61], [-3.3, -1.9, 15.28], [-4.95, -0.95, 16.94], [-3.3, -1.9, 20.15], [-4.95, -0.95, 21.82], [-3.3, -1.9, 23.48], [-4.98, -0.93, 26.79], [-3.33, -1.88, 28.45], [-4.98, -0.94, 30.12], [-4.94, 0.95, 6.97], [-6.59, 1.9, 8.63], [-4.95, 0.95, 10.29], [-6.6, 1.9, 13.61], [-4.95, 0.95, 15.28], [-6.6, 1.9, 16.94], [-4.95, 0.95, 20.15], [-6.6, 1.9, 21.82], [-4.95, 0.95, 23.48], [-6.62, 1.93, 26.79], [-4.98, 0.97, 28.46], [-6.63, 1.93, 30.12], [-1.64, 0.95, 6.97], [-3.3, 1.9, 8.63], [-1.65, 0.95, 10.29], [-3.3, 1.9, 13.61], [-1.65, 0.95, 15.28], [-3.3, 1.9, 16.94], [-1.65, 0.95, 20.15], [-3.3, 1.9, 21.82], [-1.65, 0.95, 23.48], [-3.33, 1.93, 26.8], [-1.68, 0.97, 28.46], [-3.33, 1.92, 30.12], [-3.29, 3.8, 6.97], [-4.95, 4.76, 8.63], [-3.3, 3.8, 10.29], [-4.95, 4.76, 13.61], [-3.3, 3.81, 15.28], [-4.95, 4.76, 16.94], [-3.3, 3.81, 20.15], [-4.95, 4.76, 21.82], [-3.3, 3.81, 23.48], [-4.98, 4.78, 26.79], [-3.33, 3.83, 28.46], [-4.99, 4.79, 30.11], [-6.59, 3.8, 6.97], [-6.59, -3.82, 8.63], [-6.59, 3.8, 10.29], [-6.6, -3.81, 13.61], [-6.6, 3.81, 15.28], [-6.6, -3.81, 16.94], [-6.6, 3.81, 20.15], [-6.6, -3.81, 21.82], [-6.6, 3.81, 23.48], [-6.63, -3.79, 26.79], [-6.63, 3.83, 28.45], [-6.63, -3.79, 30.12], [-6.59, -1.91, 6.97], [-1.65, 4.76, 8.63], [-6.59, -1.91, 10.29], [-1.65, 4.76, 13.61], [-6.6, -1.9, 15.28], [-1.65, 4.76, 16.94], [-6.6, -1.9, 20.15], [-1.65, 4.76, 21.82], [-6.6, -1.9, 23.48], [-1.68, 4.78, 26.79], [-6.63, -1.89, 28.45], [-1.68, 4.78, 30.12], [-1.64, 6.66, 6.97], [-1.65, -0.96, 8.63], [-1.65, 6.66, 10.29], [-1.65, -0.95, 13.61], [-1.65, 6.67, 15.28], [-1.65, -0.95, 16.94], [-1.65, 6.67, 20.15], [-1.65, -0.95, 21.82], [-1.65, 6.67, 23.48], [-1.67, -0.93, 26.79], [-1.67, 6.69, 28.45], [-1.67, -0.94, 30.11], [-4.38, -2.88, 53.51], [-0.84, 2.25, 51.96], [-6.6, 3.36, 51.69], [-3.7, 3.92, 51.22], [-4.65, -2.93, 49.66], [-3.37, 6.2, 49.2], [-0.11, 0.16, 49.02], [-4.21, 3.82, 47.46], [-1.23, 2.16, 46.28], [-3.72, -2.75, 44.76], [-2.1, -0.22, 44.57], [-7.4, 3.2, 44.08], [-1.77, 2.07, 42.56], [-5.41, -3.08, 42.07], [-4.62, 3.73, 41.88], [-7.93, 3.11, 40.36], [-4.12, -2.84, 39.18], [-0.81, 2.24, 37.61], [-6.61, 3.35, 37.47], [-3.67, 3.93, 37.01], [-4.65, -2.94, 35.43], [-3.39, 6.2, 35.0], [-0.09, 0.16, 34.59], [-4.01, 3.83, 33.23], [-5.21, 1.41, 53.51], [-1.66, 6.53, 51.96], [-5.78, -0.92, 51.69], [-2.87, -0.37, 51.22], [-5.48, 1.35, 49.66], [-2.54, 1.92, 49.2], [-0.93, 4.45, 49.02], [-3.39, -0.46, 47.46], [-2.06, 6.45, 46.28], [-4.54, 1.54, 44.76], [-2.93, 4.07, 44.57], [-6.58, -1.09, 44.08], [-2.59, 6.35, 42.56], [-6.24, 1.2, 42.07], [-3.8, -0.55, 41.88], [-7.1, -1.18, 40.36], [-4.95, 1.45, 39.18], [-1.63, 6.54, 37.6], [-5.8, -0.93, 37.47], [-2.85, -0.37, 37.01], [-5.48, 1.36, 35.44], [-2.55, 1.91, 35.01], [-0.91, 4.46, 34.62], [-3.24, -0.43, 33.23]], "relaxed_positions_A": [[-3.29, -1.91, 6.97], [-4.95, -0.96, 8.63], [-3.3, -1.91, 10.29], [-4.95, -0.95, 13.61], [-3.3, -1.9, 15.28], [-4.95, -0.95, 16.94], [-3.3, -1.9, 20.15], [-4.95, -0.95, 21.82], [-3.3, -1.9, 23.48], [-4.98, -0.93, 26.75], [-3.33, -1.88, 28.41], [-4.98, -0.94, 30.08], [-4.94, 0.95, 6.97], [-6.59, 1.9, 8.63], [-4.95, 0.95, 10.29], [-6.6, 1.9, 13.61], [-4.95, 0.95, 15.28], [-6.6, 1.9, 16.94], [-4.95, 0.95, 20.15], [-6.6, 1.9, 21.82], [-4.95, 0.95, 23.48], [-6.62, 1.92, 26.75], [-4.97, 0.97, 28.42], [-6.62, 1.92, 30.09], [-1.64, 0.95, 6.97], [-3.3, 1.9, 8.63], [-1.65, 0.95, 10.29], [-3.3, 1.9, 13.61], [-1.65, 0.95, 15.28], [-3.3, 1.9, 16.94], [-1.65, 0.95, 20.15], [-3.3, 1.9, 21.82], [-1.65, 0.95, 23.48], [-3.32, 1.92, 26.75], [-1.67, 0.97, 28.42], [-3.32, 1.92, 30.08], [-3.29, 3.8, 6.97], [-4.95, 4.76, 8.63], [-3.3, 3.8, 10.29], [-4.95, 4.76, 13.61], [-3.3, 3.81, 15.28], [-4.95, 4.76, 16.94], [-3.3, 3.81, 20.15], [-4.95, 4.76, 21.82], [-3.3, 3.81, 23.48], [-4.97, 4.78, 26.75], [-3.33, 3.83, 28.42], [-4.98, 4.79, 30.07], [-6.59, 3.8, 6.97], [-6.59, -3.82, 8.63], [-6.59, 3.8, 10.29], [-6.6, -3.81, 13.61], [-6.6, 3.81, 15.28], [-6.6, -3.81, 16.94], [-6.6, 3.81, 20.15], [-6.6, -3.81, 21.82], [-6.6, 3.81, 23.48], [-6.62, -3.79, 26.75], [-6.63, 3.83, 28.42], [-6.62, -3.79, 30.09], [-6.59, -1.91, 6.97], [-1.65, 4.76, 8.63], [-6.59, -1.91, 10.29], [-1.65, 4.76, 13.61], [-6.6, -1.9, 15.28], [-1.65, 4.76, 16.94], [-6.6, -1.9, 20.15], [-1.65, 4.76, 21.82], [-6.6, -1.9, 23.48], [-1.68, 4.78, 26.75], [-6.63, -1.89, 28.42], [-1.67, 4.78, 30.08], [-1.64, 6.66, 6.97], [-1.65, -0.96, 8.63], [-1.65, 6.66, 10.29], [-1.65, -0.95, 13.61], [-1.65, 6.67, 15.28], [-1.65, -0.95, 16.94], [-1.65, 6.67, 20.15], [-1.65, -0.95, 21.82], [-1.65, 6.67, 23.48], [-1.67, -0.93, 26.75], [-1.67, 6.68, 28.41], [-1.67, -0.94, 30.07], [-4.42, -2.89, 53.48], [-0.87, 2.23, 51.93], [-6.63, 3.35, 51.66], [-3.73, 3.91, 51.18], [-4.68, -2.94, 49.62], [-3.4, 6.19, 49.16], [-0.14, 0.15, 48.98], [-4.24, 3.81, 47.42], [-1.26, 2.15, 46.25], [-3.75, -2.76, 44.72], [-2.13, -0.23, 44.53], [-7.43, 3.19, 44.04], [-1.8, 2.06, 42.52], [-5.44, -3.09, 42.04], [-4.65, 3.72, 41.85], [-7.96, 3.1, 40.32], [-4.15, -2.85, 39.15], [-0.8, 2.24, 37.61], [-6.62, 3.35, 37.42], [-3.68, 3.92, 37.05], [-4.64, -2.95, 35.42], [-3.38, 6.2, 35.04], [-0.09, 0.16, 34.67], [-3.96, 3.84, 33.28], [-5.24, 1.39, 53.48], [-1.69, 6.52, 51.93], [-5.81, -0.94, 51.66], [-2.9, -0.38, 51.18], [-5.51, 1.34, 49.62], [-2.57, 1.91, 49.16], [-0.96, 4.44, 48.98], [-3.42, -0.48, 47.42], [-2.09, 6.44, 46.25], [-4.57, 1.53, 44.72], [-2.96, 4.06, 44.53], [-6.6, -1.1, 44.04], [-2.62, 6.34, 42.52], [-6.27, 1.19, 42.04], [-3.83, -0.56, 41.85], [-7.13, -1.19, 40.32], [-4.98, 1.44, 39.15], [-1.62, 6.53, 37.61], [-5.8, -0.94, 37.41], [-2.86, -0.38, 37.05], [-5.46, 1.36, 35.43], [-2.55, 1.91, 35.04], [-0.9, 4.45, 34.69], [-3.18, -0.42, 33.28]], "largest_force_eV_per_A": 0.015}, "run_times": ["structure search with the learned potential PET-MAD and D3 (132 atoms): 204 s on 16 vCPUs (AMD EPYC).", "r²SCAN+rVV10 potentials and edges of a bulk crystal in our DFT code, 2 runs (6 to 8 atoms): 6 to 11 s each on 16 vCPUs (AMD EPYC, Intel Xeon).", "HSE06 band edges of a bulk crystal in our DFT code (6 atoms): 15 s on 16 vCPUs (AMD EPYC).", "HSE06 band edges of a bulk crystal in our DFT code (8 atoms): 16 s on 16 vCPUs (AMD EPYC).", "r²SCAN+rVV10 relaxation of a slab in our DFT code, 3 runs (48 to 132 atoms): 36 to 309 s each on 16 vCPUs (Intel Xeon).", "r²SCAN+rVV10 single point of a slab in our DFT code, 3 runs (48 to 132 atoms): 32 to 656 s each on 16 vCPUs (AMD EPYC, Intel Xeon)."]}